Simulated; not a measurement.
{"material": "P6/mmm AlB₂(0001) on Pnma PbCl₂(001)", "family": "metals on semiconductors and insulators", "design": {"substrate": "PbCl2", "film": "AlB2", "fit": 1}, "method": "One abrupt interface between two stoichiometric slabs in vacuum, at 0 K, with the film strained to the substrate. Indices are on the axes of each space group's standard setting. Each crystal was relaxed beforehand in r²SCAN+rVV10 in VASP. The learned potential PET-MAD ranked its faces and endings, and with D3 chose the arrangement, and but for magnetic metals and some other magnets set the film's thinning and inner displacements and each slab's far face, which DFT holds as they are. r²SCAN+rVV10 in our DFT code (PAW, 480 eV, dipole correction) relaxed up to 6 Å on each side of the interface, and the same atoms of each slab alone, for up to three pairs of endings. The values are those of the pair with the highest work of separation less the cost of its two cuts, which is the potential's less what the bare slabs gain in DFT. Band edges are those of the unstrained bulk crystals in HSE06, plus any spin–orbit shift, lined up by the atoms' potentials in each slab's middle, and followed to the interface along any field there. The spin–orbit shifts of PbCl₂ are HSE06's own, on that build. They're how far the whole zone's edges move, against the mean potential, when the coupling is turned on.", "check_against_measurements": {"summary": "The barriers were compared with published measurements on 249 pairs, whatever face was measured and with a pair's two barriers related by its measured gap, and were 0.45 eV off for electrons and 0.53 for holes (root mean square), with the largest misses on wide gaps. Their differences between two substrates under one metal beat predicting none, though for electrons only narrowly without the gaps of over 5 eV, but those between two metals on one substrate didn't: they were 0.44 eV off against 0.38, though 70% of those measured at 0.2 eV or more had the right sign. The works were compared with those of 62 pairs, mostly from liquid drops on ceramics or glass and then raised by 28% (the median by which the solid metals' calculated surface energies exceed their liquids' measured surface tensions), and were 0.76 J/m² too high on average, most of all on nitrides, SiC and diamond, and their differences were worse than predicting none (1.04 against 0.54 J/m²). The dipole is unchecked. Where two metals' barriers were calculated to differ by 0.65 eV or more, the measured difference was typically a third of that, so a ranking of metals is the calculation's, and may not hold in real contacts. The 25 electron barriers that were calculated at 0.6 eV or less, with 1.5 eV or more for holes, were 0.5 eV too low on average. About a fifth of the library was added after this comparison: most of its magnets, ordered alloys and semimetals, every crystal of over 24 atoms, and those with Pr, Nd or a noble gas. Eleven electron barriers with those metals, seven of them Cr's, were then 0.77 eV off, or 0.43 without Cr on BN, which was 2.2 eV too low. Three more were stopped unfinished.", "properties": {"electron barrier": {"bar": "missed, with an error in a change of substrate of 0.63 eV, against a bar of 0.40 and 1.31 for predicting no change", "least_change_taken_as_resolved": "0.65 eV"}, "hole barrier": {"bar": "missed, with an error in a change of substrate of 0.80 eV, against a bar of 0.40 and 1.71 for predicting no change", "least_change_taken_as_resolved": "0.8 eV"}}, "failed": {"a barrier's change between two metals on one substrate": "an error of 0.44 eV, against a bar of 0.40 and 0.38 for predicting no change", "work of separation": "an error in a change of 1.04 J/m², against a bar of 0.45 and 0.54 for predicting no change"}}, "known_limit": "Against measurements of liquid metals on crystals with a gap, this method's works of separation did worse than predicting no change. They are those of ideal, clean faces, and can be many times the measured ones, above all on diamond, SiC and nitrides.", "warnings": ["Nothing tests how far the two crystals would react in time, or whether this interface could be grown. Other faces, endings or oxygen contents can give very different values."], "caution": "Some of these results are doubtful; see the notes after them.", "substrate": {"formula": "PbCl2", "space_group": "Pnma", "lattice_lengths_A": [7.567, 4.524, 9.055], "face": "(001)", "cells_in_the_ending": 1, "outer_planes_before_relaxing": "Cl, PbCl at 0.7 Å, PbCl at 2.2 Å, Cl at 2.9 Å", "on_the_relaxed_bare_face": "each element's outermost atom lies at a depth of 0.0 Å for Cl and 0.8 Å for Pb", "hse06_gap_eV": 4.14, "r2scan_rvv10_gap_without_spin_orbit_coupling_eV": 4.26, "spin_orbit_coupling_included": true, "bare_ionisation_energy_eV": 7.29, "bare_electron_affinity_eV": 3.15}, "film": {"formula": "AlB2", "space_group": "P6/mmm", "lattice_lengths_A": [2.988, 2.988, 3.265], "face": "(0001)", "cells_in_the_ending": 1, "outer_planes_before_relaxing": "B₂, Al at 1.6 Å", "on_the_relaxed_bare_face": "each element's outermost atom lies at a depth of 0.0 Å for B and 1.5 Å for Al", "note": "The lattice lengths are the unstrained crystal's, and the bare levels the strained film's.", "bare_work_function_eV": 6.04}, "fit": "9 cells of AlB₂(0001) on 2 of PbCl₂(001), with [2-1-10] along [1-10], in 68.5 Å² and 156 atoms; the film is strained by +0.9% and −2.5% in the plane and +0.3% along its normal", "values": {"electron_barrier_eV": 2.77, "hole_barrier_eV": 1.37, "work_of_separation_J_per_m2": 0.31, "shortest_distance_across_A": 3.0, "interface_dipole_eV": 0.12}, "standard_errors": {"work_of_separation_J_per_m2": 0.02, "electron_barrier_eV": 0.92, "hole_barrier_eV": 0.92, "interface_dipole_eV": 0.19, "shortest_distance_across_A": 0.35}, "definitions": {"electron_barrier_eV": "The substrate's conduction edge less the Fermi level.", "hole_barrier_eV": "The Fermi level less the substrate's valence edge.", "work_of_separation_J_per_m2": "The energy to part the interface into two relaxed slabs, with the film still strained.", "shortest_distance_across_A": "The shortest distance between an atom of the substrate and one of the film.", "interface_dipole_eV": "How far joining raises the film's levels against the substrate's, from where a common vacuum level puts them.", "standard_errors": "Rough allowances for tied endings, a field in a slab, charge in r²SCAN's bands or a semimetal's gap on the k-mesh. They aren't statistical, and leave out the method's own error."}, "search": ["the learned potential PET-MAD, with D3's dispersion, relaxed 32 placings of 2 pairs of endings, and has a work of separation of 0.33 J/m² for this one", "PbCl₂ ends, before relaxing and in one cell of its face, in Cl, PbCl at 0.7 Å, PbCl at 2.2 Å, Cl at 2.9 Å", "AlB₂ ends, before relaxing and in one cell of its face, in B₂, Al at 1.6 Å"], "other_endings": ["in the same DFT with AlB₂ ending in Al, B₂ at 1.6 Å, which ranks 0.01 J/m² behind: electron barrier 0.94 eV, hole barrier 3.20 eV, dipole +0.50 eV and work of separation 0.35 J/m², with a bare work function of 4.58 eV for AlB₂ and Al–Cl nearest across (its joined cell's furthest atom, of Al, moved 0.96 Å; less sure, for the start of a reaction or of mixing)", "another pair of endings ties with the first, in this ranking or in the potential's alone, so its values could have come first"], "bonding": "shortest distance across 3.00 Å (B–Cl, the film's atom first); contacts within 1.17 times their covalent radii and 0.7 Å of both atoms' shortest: none", "structure": {"cell_A": [[4.524, 7.567, 0.0], [-4.524, 7.567, 0.0], [0.0, 0.0, 44.8]], "symbols": "Cl Pb Cl Cl Pb Cl Cl Pb Cl Cl Pb Cl Cl Pb Cl Cl Pb Cl Cl Pb Cl Cl Pb Cl Cl Pb Cl Cl Pb Cl Cl Pb Cl Cl Pb Cl Cl Pb Cl Cl Pb Cl Cl Pb Cl Cl Pb Cl Al B B Al B B Al B B Al B B Al B B Al B B Al B B Al B B Al B B Al B B Al B B Al B B Al B B Al B B Al B B Al B B Al B B Al B B Al B B Al B B Al B B Al B B Al B B Al B B Al B B Al B B Al B B Al B B Al B B Al B B Al B B Al B B Al B B Al B B Al B B Al B B", "substrate_atoms": 48, "positions_from_the_learned_potential_A": [[-1.13, 7.47, 7.0], [1.13, 5.75, 7.75], [1.13, 2.6, 7.65], [-1.13, 12.29, 9.19], [-1.13, 9.33, 9.19], [1.13, 7.31, 9.98], [1.13, 3.64, 11.59], [-1.13, 13.15, 12.17], [-1.13, 8.64, 12.37], [1.13, 6.49, 13.72], [1.13, 1.98, 13.92], [-1.13, 11.51, 14.51], [-1.13, 7.73, 16.1], [1.13, 5.77, 16.7], [1.13, 2.71, 16.89], [-1.13, 12.43, 18.25], [-1.13, 9.37, 18.45], [1.13, 7.42, 18.98], [1.14, 3.39, 20.59], [-1.14, 13.01, 21.34], [-1.13, 8.42, 21.42], [1.12, 6.28, 22.9], [-3.4, 9.37, 22.94], [-1.13, 11.16, 23.4], [3.39, 7.47, 7.0], [-3.4, 5.75, 7.75], [1.13, 10.17, 7.65], [-1.13, 4.73, 9.19], [3.39, 9.33, 9.19], [-3.39, 7.31, 9.98], [1.13, 11.21, 11.59], [-1.13, 5.58, 12.17], [3.39, 8.64, 12.37], [-3.39, 6.49, 13.72], [1.13, 9.55, 13.92], [-1.13, 3.95, 14.51], [3.39, 7.73, 16.1], [-3.39, 5.77, 16.7], [1.13, 10.27, 16.89], [-1.13, 4.86, 18.25], [3.39, 9.37, 18.45], [-3.39, 7.42, 18.98], [1.13, 10.95, 20.6], [-1.14, 5.47, 21.33], [3.39, 8.41, 21.41], [-3.39, 6.28, 22.9], [1.14, 9.37, 22.94], [-1.13, 3.6, 23.37], [0.37, 0.9, 37.8], [-2.65, 9.31, 36.01], [-2.65, 7.62, 36.01], [0.36, 0.9, 34.42], [-2.66, 9.3, 32.79], [-2.66, 7.61, 32.79], [0.36, 0.89, 31.15], [-2.65, 9.3, 29.54], [-2.65, 7.61, 29.54], [0.37, 0.91, 27.8], [-2.64, 9.32, 26.29], [-2.64, 7.64, 26.29], [1.87, 3.42, 37.8], [-1.14, 11.83, 36.01], [-1.14, 10.14, 36.01], [1.87, 3.42, 34.42], [-1.15, 11.83, 32.79], [-1.15, 10.14, 32.79], [1.87, 3.41, 31.15], [-1.14, 11.83, 29.56], [-1.14, 10.14, 29.55], [1.88, 3.43, 27.82], [-1.14, 11.85, 26.33], [-1.14, 10.16, 26.32], [3.38, 5.94, 37.8], [0.37, 14.35, 36.01], [0.37, 12.66, 36.01], [3.38, 5.94, 34.42], [0.36, 14.35, 32.79], [0.36, 12.66, 32.79], [3.38, 5.94, 31.15], [0.37, 14.35, 29.55], [0.37, 12.66, 29.56], [3.39, 5.96, 27.82], [0.37, 14.37, 26.29], [0.37, 12.68, 26.32], [-2.65, 5.94, 37.8], [-1.14, 6.78, 36.01], [-1.14, 5.09, 36.01], [-2.66, 5.94, 34.42], [-1.15, 6.78, 32.79], [-1.15, 5.09, 32.79], [-2.65, 5.94, 31.15], [-1.14, 6.78, 29.55], [-1.14, 5.09, 29.56], [-2.65, 5.96, 27.81], [-1.14, 6.8, 26.29], [-1.14, 5.12, 26.3], [-1.14, 8.47, 37.8], [0.37, 9.31, 36.01], [0.37, 7.62, 36.01], [-1.15, 8.46, 34.42], [0.36, 9.3, 32.79], [0.36, 7.61, 32.79], [-1.15, 8.46, 31.15], [0.37, 9.3, 29.54], [0.37, 7.61, 29.54], [-1.14, 8.47, 27.81], [0.37, 9.32, 26.29], [0.37, 7.64, 26.29], [0.37, 10.99, 37.8], [1.88, 11.83, 36.01], [1.87, 10.14, 36.01], [0.36, 10.98, 34.42], [1.87, 11.83, 32.79], [1.87, 10.14, 32.79], [0.36, 10.98, 31.15], [1.88, 11.83, 29.55], [1.88, 10.14, 29.54], [0.37, 11.0, 27.82], [1.87, 11.85, 26.31], [1.88, 10.16, 26.3], [-1.14, 3.42, 37.8], [0.37, 4.26, 36.01], [0.37, 2.57, 36.01], [-1.15, 3.42, 34.42], [0.36, 4.26, 32.79], [0.36, 2.57, 32.79], [-1.15, 3.41, 31.15], [0.37, 4.26, 29.55], [0.37, 2.57, 29.54], [-1.14, 3.43, 27.81], [0.38, 4.28, 26.31], [0.37, 2.6, 26.3], [0.37, 5.94, 37.8], [1.88, 6.78, 36.01], [1.87, 5.09, 36.01], [0.36, 5.94, 34.42], [1.87, 6.78, 32.79], [1.87, 5.09, 32.79], [0.36, 5.94, 31.15], [1.88, 6.78, 29.55], [1.88, 5.09, 29.56], [0.37, 5.96, 27.81], [1.88, 6.8, 26.29], [1.88, 5.12, 26.32], [1.87, 8.47, 37.8], [3.38, 9.31, 36.01], [3.38, 7.62, 36.01], [1.87, 8.46, 34.42], [3.38, 9.3, 32.79], [3.38, 7.61, 32.79], [1.87, 8.46, 31.15], [3.39, 9.3, 29.54], [3.38, 7.61, 29.55], [1.88, 8.48, 27.8], [3.39, 9.32, 26.29], [3.39, 7.64, 26.28]], "relaxed_positions_A": [[-1.13, 7.47, 7.0], [1.13, 5.75, 7.75], [1.13, 2.6, 7.65], [-1.13, 12.29, 9.19], [-1.13, 9.33, 9.19], [1.13, 7.31, 9.98], [1.13, 3.64, 11.59], [-1.13, 13.15, 12.17], [-1.13, 8.64, 12.37], [1.13, 6.49, 13.72], [1.13, 1.98, 13.92], [-1.13, 11.51, 14.51], [-1.13, 7.73, 16.1], [1.13, 5.77, 16.7], [1.13, 2.71, 16.89], [-1.13, 12.43, 18.25], [-1.13, 9.37, 18.45], [1.13, 7.41, 19.03], [1.13, 3.5, 20.58], [-1.13, 13.15, 21.28], [-1.13, 8.53, 21.42], [1.13, 6.4, 22.88], [-3.4, 9.51, 22.86], [-1.13, 11.31, 23.41], [3.39, 7.47, 7.0], [-3.4, 5.75, 7.75], [1.13, 10.17, 7.65], [-1.13, 4.73, 9.19], [3.39, 9.33, 9.19], [-3.39, 7.31, 9.98], [1.13, 11.21, 11.59], [-1.13, 5.58, 12.17], [3.39, 8.64, 12.37], [-3.39, 6.49, 13.72], [1.13, 9.55, 13.92], [-1.13, 3.95, 14.51], [3.39, 7.73, 16.1], [-3.39, 5.77, 16.7], [1.13, 10.27, 16.89], [-1.13, 4.86, 18.25], [3.39, 9.37, 18.45], [-3.39, 7.4, 19.03], [1.13, 11.06, 20.58], [-1.13, 5.58, 21.28], [3.39, 8.53, 21.41], [-3.39, 6.4, 22.88], [1.14, 9.51, 22.86], [-1.13, 3.74, 23.4], [0.37, 0.9, 37.8], [-2.64, 9.3, 36.01], [-2.65, 7.61, 36.0], [0.36, 0.89, 34.41], [-2.65, 9.3, 32.79], [-2.65, 7.61, 32.78], [0.37, 0.89, 31.15], [-2.65, 9.3, 29.55], [-2.65, 7.61, 29.55], [0.37, 0.89, 27.8], [-2.62, 9.29, 26.35], [-2.67, 7.62, 26.34], [1.88, 3.42, 37.8], [-1.14, 11.83, 36.01], [-1.14, 10.14, 36.0], [1.87, 3.42, 34.41], [-1.14, 11.82, 32.79], [-1.14, 10.13, 32.78], [1.87, 3.41, 31.15], [-1.14, 11.83, 29.56], [-1.14, 10.13, 29.56], [1.88, 3.41, 27.82], [-1.12, 11.82, 26.36], [-1.16, 10.14, 26.37], [3.39, 5.94, 37.8], [0.37, 14.35, 36.01], [0.37, 12.66, 36.0], [3.38, 5.94, 34.41], [0.37, 14.35, 32.79], [0.36, 12.66, 32.78], [3.38, 5.93, 31.15], [0.37, 14.35, 29.55], [0.37, 12.66, 29.56], [3.38, 5.94, 27.81], [0.39, 14.34, 26.34], [0.35, 12.67, 26.36], [-2.65, 5.94, 37.8], [-1.14, 6.78, 36.01], [-1.14, 5.09, 36.0], [-2.65, 5.94, 34.41], [-1.14, 6.78, 32.79], [-1.14, 5.09, 32.78], [-2.65, 5.93, 31.15], [-1.14, 6.78, 29.56], [-1.14, 5.09, 29.55], [-2.65, 5.94, 27.81], [-1.12, 6.77, 26.34], [-1.16, 5.1, 26.36], [-1.14, 8.46, 37.8], [0.37, 9.3, 36.01], [0.37, 7.61, 36.0], [-1.14, 8.46, 34.41], [0.37, 9.3, 32.79], [0.36, 7.61, 32.78], [-1.14, 8.46, 31.15], [0.37, 9.3, 29.55], [0.37, 7.61, 29.55], [-1.14, 8.45, 27.81], [0.39, 9.29, 26.35], [0.35, 7.62, 26.34], [0.37, 10.99, 37.8], [1.88, 11.83, 36.01], [1.88, 10.14, 36.0], [0.36, 10.98, 34.41], [1.87, 11.82, 32.79], [1.87, 10.13, 32.78], [0.37, 10.98, 31.15], [1.88, 11.83, 29.56], [1.87, 10.13, 29.55], [0.37, 10.98, 27.82], [1.89, 11.82, 26.36], [1.85, 10.15, 26.35], [-1.14, 3.42, 37.8], [0.37, 4.26, 36.01], [0.37, 2.57, 36.0], [-1.14, 3.42, 34.41], [0.37, 4.26, 32.79], [0.36, 2.57, 32.78], [-1.14, 3.41, 31.15], [0.37, 4.26, 29.56], [0.37, 2.57, 29.55], [-1.14, 3.41, 27.8], [0.39, 4.25, 26.36], [0.35, 2.58, 26.35], [0.37, 5.94, 37.8], [1.88, 6.78, 36.01], [1.88, 5.09, 36.0], [0.36, 5.94, 34.41], [1.87, 6.78, 32.79], [1.87, 5.09, 32.78], [0.37, 5.93, 31.15], [1.88, 6.78, 29.55], [1.87, 5.09, 29.56], [0.37, 5.94, 27.8], [1.9, 6.77, 26.34], [1.86, 5.1, 26.36], [1.88, 8.46, 37.8], [3.39, 9.3, 36.01], [3.39, 7.61, 36.0], [1.87, 8.46, 34.41], [3.38, 9.3, 32.79], [3.38, 7.61, 32.78], [1.87, 8.46, 31.15], [3.38, 9.3, 29.55], [3.38, 7.61, 29.55], [1.88, 8.46, 27.8], [3.41, 9.29, 26.34], [3.36, 7.62, 26.34]], "largest_force_eV_per_A": 0.062}, "notes_on_the_results": {"warnings": ["The comparison with measurements had no search of the whole zone, and took every spin–orbit shift from r²SCAN, so it doesn't test how the edges of PbCl₂ are found here."]}, "run_times": ["structure search with the learned potential PET-MAD and D3 (156 atoms): 256 s on 16 vCPUs (Intel Xeon).", "r²SCAN+rVV10 potentials and edges of a bulk crystal in our DFT code (12 atoms): 6 s on 16 vCPUs (AMD EPYC).", "HSE06 band edges of a bulk crystal in our DFT code (12 atoms): 9 s on 16 vCPUs (AMD EPYC).", "r²SCAN+rVV10 relaxation of a slab in our DFT code, 6 runs (48 to 156 atoms): 19 to 591 s each on 16 vCPUs (AMD EPYC, Intel Xeon).", "r²SCAN+rVV10 single point of a slab in our DFT code, 5 runs (48 to 156 atoms): 40 to 380 s each on 16 vCPUs (Intel Xeon).", "HSE06 band edges of PbCl₂, at listed points and over the zone, in our DFT code (12 atoms): 16 s on 16 vCPUs (AMD EPYC).", "HSE06 band edges of PbCl₂ over the zone, without and with spin–orbit coupling, each started from r²SCAN, in our DFT code (12 atoms): 79 s on 16 vCPUs (Intel Xeon)."]}